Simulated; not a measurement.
{"series": "Adsorption of EtSH on amorphous HfO₂", "what_changes": "how the surface is ended", "about": "These values are gathered from the members' own records, and the series may have further members that aren't given here. A pair of members is compared in the methods that have both. The methods disagree on it if two put it in opposite orders, each by more than any stated margin, and it's otherwise too close to tell if one is within that margin. Signs are counted likewise. A percentage is null where the mean size is within the margin. Agreement between methods doesn't show that they're right.", "quantities": [{"quantity": "adsorption energy, in eV", "methods_and_checks": ["Plane-wave PAW DFT, with one adsorbate in a periodic slab's cell. A learned potential proposed the poses, r²SCAN+rVV10 relaxed the best, and the other functionals took its lowest structure, which they relaxed again on metals and left as it was elsewhere, so another form may be lower in them. Each value is for the lowest structure found in which the adsorbate stays whole, counted from the clean slab and the free adsorbate, and is negative for binding. A member that reacted in every start, or in effect in its lowest structure, is missing. Reactions weren't searched for and no barrier was calculated, so a member with no remark on a lower product may be only metastable too. Members can also differ in their cell, as each one's coverage shows, and unlike surfaces in their slab's thickness and in how fully they're ended."], "members": [{"member": "bare amorphous HfO₂", "note": "0.8 per nm²; S bonded to the surface's Hf at 2.67 Å, hydrogen-bonded; the search also met a lower product of a reaction, at -2.15 eV in r²SCAN+rVV10; its class is unchecked against measurements", "r²SCAN+rVV10": -1.55, "rev-vdW-DF2": -1.35, "RPBE-D3": -1.27, "HSE06-D3": -1.62, "ωB97M-V": -1.5}, {"member": "amorphous HfO₂ with 6.7 F per nm²", "note": "0.8 per nm²; S bonded to the surface's Hf at 2.77 Å; counted from a metastable form of the clean slab; its class is unchecked against measurements", "r²SCAN+rVV10": -1.18, "rev-vdW-DF2": -1.02, "RPBE-D3": -1.0, "HSE06-D3": -1.21, "ωB97M-V": -1.12}, {"member": "amorphous HfO₂ with 6.7 OH per nm²", "note": "0.8 per nm²; S bonded to the surface's Hf at 2.97 Å, reaching below the outermost atoms; its class is unchecked against measurements", "r²SCAN+rVV10": -0.96, "rev-vdW-DF2": -0.81, "RPBE-D3": -0.87, "HSE06-D3": -1.07, "ωB97M-V": -1.01}], "agreement": {"margin": 0.05, "all methods": {"on_each_member's_sign": {"agree": 3, "disagree": 0}, "on_each_pair's_order": {"agree": 3, "disagree": 0}}, "rev-vdW-DF2 against r²SCAN+rVV10": {"on_each_member's_sign": {"agree": 3, "disagree": 0}, "on_each_pair's_order": {"agree": 3, "disagree": 0}, "mean_difference": 0.17, "mean_absolute_difference_as_percent_of_the_mean_size": 13.8, "mean_absolute_difference_in_changes_between_members_as_percent_of_their_mean_size": 8.5}, "RPBE-D3 against r²SCAN+rVV10": {"on_each_member's_sign": {"agree": 3, "disagree": 0}, "on_each_pair's_order": {"agree": 3, "disagree": 0}, "mean_difference": 0.183, "mean_absolute_difference_as_percent_of_the_mean_size": 14.9, "mean_absolute_difference_in_changes_between_members_as_percent_of_their_mean_size": 32.2}, "HSE06-D3 against r²SCAN+rVV10": {"on_each_member's_sign": {"agree": 3, "disagree": 0}, "on_each_pair's_order": {"agree": 3, "disagree": 0}, "mean_difference": -0.07, "mean_absolute_difference_as_percent_of_the_mean_size": 5.7, "mean_absolute_difference_in_changes_between_members_as_percent_of_their_mean_size": 13.6}, "ωB97M-V against r²SCAN+rVV10": {"on_each_member's_sign": {"agree": 3, "disagree": 0}, "on_each_pair's_order": {"agree": 3, "disagree": 0}, "mean_difference": 0.02, "mean_absolute_difference_as_percent_of_the_mean_size": 4.3, "mean_absolute_difference_in_changes_between_members_as_percent_of_their_mean_size": 18.6}}}]}